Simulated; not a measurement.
{"formula": "Li4MnSi2S7", "space_group": "Cc", "property": "effective masses", "method": {"name": "r²SCAN without spin–orbit coupling or phonons, as the bare bands' conductivity masses, averaged over each edge's carriers at 300 K", "program": "The DFT code and BoltzTraP2 26.3.1"}, "notes": ["A carrier's mass is the harmonic mean over directions.", "The distance to the next band is the least at one k-point, among the states within 0.1 eV of the edge.", "The masses are averaged over magnetic domains.", "The moments are held in their order, which a real crystal may have lost at 300 K. Another order, even of nearly the same energy, can halve or double a heavy mass.", "Values are capped at 50 mₑ. A heavier mass is only rough, and the interpolation's noise can make it far too light.", "The remaining notes are on the crystal's structure and ground state.", "r²SCAN can choose the wrong magnetic order, or give one to a crystal that really has none."], "caution": "Some of these results are doubtful; see the notes after them.", "structure": {"cell": {"a": 16.667, "b": 6.625, "c": 10.089, "beta": 94.86}, "sites": [["Li", "4a", 0, 0.1421, 0], ["Li", "4a", 0.0665, 0.3259, 0.3437], ["Li", "4a", 0.207, 0.3158, 0.0629], ["Li", "4a", 0.2767, 0.1679, 0.4267], ["Mn", "4a", 0.4263, 0.1784, 0.1496], ["Si", "4a", 0.1373, 0.1687, 0.7236], ["Si", "4a", 0.3485, 0.3243, 0.7869], ["S", "4a", 0.0459, 0.1962, 0.5627], ["S", "4a", 0.1016, 0.3269, 0.8881], ["S", "4a", 0.1701, 0.1334, 0.2542], ["S", "4a", 0.2411, 0.3267, 0.6436], ["S", "4a", 0.3224, 0.1765, 0.9637], ["S", "4a", 0.3808, 0.3725, 0.3326], ["S", "4a", 0.4425, 0.1813, 0.6934]], "relaxed_in": "r²SCAN", "starting_structure": "a guess, made by putting other elements into another crystal's structure, and relaxing or resizing it with learned potentials"}, "values": {"electron_mass_mₑ": 26, "electron_masses_by_direction_mₑ": {"at 9° from a": 16, "at 9° from the normal to the ab plane": 31, "along b": "over 50"}, "electron_density_of_states_mass_mₑ": 12, "effective_density_of_conduction_states_at_300_K_per_cm3": 1e+21, "distance_to_the_next_conduction_band_of_its_spin_eV": 0.01, "hole_mass_mₑ": 14, "hole_masses_by_direction_mₑ": {"at 22° from [101]": 8.7, "at 6° from [10−1]": 15, "along b": 38}, "hole_density_of_states_mass_mₑ": 10, "effective_density_of_valence_states_at_300_K_per_cm3": 8.1e+20, "distance_to_the_next_valence_band_of_its_spin_eV": 0.0}, "ground_state": {"method": "r²SCAN", "program": "dft", "energy_above_hull_meV_per_atom": 0, "magnetic_order": "antiferromagnetic"}, "notes_on_the_results": {"notes": ["Electrons: 15.8 mₑ at 9° from a, 30.7 at 9° from the normal to the ab plane and 56 along b, with a harmonic mean of 26.4. Their density-of-states mass, with all bands and valleys, is 11.8 mₑ. At the edge's own wavevector, the next band of its spin lies 0.07 eV higher. Among the states within 0.1 eV of the edge, that vertical distance falls to about 0.01 eV.", "The magnetic cell is twice as large as the crystal's primitive cell. That folds the bands, so the next band can be the same one, brought from another wavevector.", "The remaining notes are on the crystal's structure and ground state.", "Without a U, the gap in r²SCAN of a compound with moments on an open d shell can be several times too narrow."], "on_the_method": {"known_error": "We have no test on magnets or on bands as narrow as its electrons' and holes', whose masses depend strongly on the functional, and whose real carriers often hop as small polarons."}}, "run_times": {"this_property": ["r²SCAN single point with band energies, 8 runs (56 atoms, 40 k-points, spin-polarised): from 1.8 min (bands at 1 k-point) to 11 min (bands at 160 k-points) on 16 vCPUs (Intel Xeon), summing to 54 min.", "BoltzTraP2, band interpolation and Boltzmann transport (56 atoms, 34 bands, 225 irreducible k-points): 5 s on 4 vCPUs (Intel Xeon).", "Together these used 14 vCPU-hours."]}}